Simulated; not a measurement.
{"formula": "HfNb6Sn6", "space_group": "P6/mmm", "property": "orbital make-up of the electronic states", "method": {"name": "r²SCAN, with Löwdin's projections of the states", "program": "our DFT code", "known_error": "In our tests on 61 crystals, our DFT code and VASP agreed within 0.05 eV on a centre and 1 point on a share nine times in ten, but another choice of orbitals often changes a share by 10 to 60% of itself, and typically moves a centre by 0.1 eV, or by 0.3 for an early metal's d and 0.7 for a metal's p."}, "notes": ["Our DFT code projects the states on free atoms' orbitals, made orthogonal by Löwdin's method, and our own script averages over energy, so counts and shares are approximate.", "A shell's centre is the mean energy of the middle 80% of its filled states, over all its element's atoms, and its marks are the means around their 10% and 90% points. Its count includes its share of the bonds, so a formally empty shell has one too.", "Energies are from the Fermi level, and states are counted down to −17 eV. A shell may have gaps between its marks, so its centre is a mean and needn't be a level. Weight in a distant band can pull a mark far out, and the centre too.", "Densities of states are of both spins, and are converged to about 5%, except beside narrow peaks and in dips. Those at the Fermi level are averaged over about 0.1 eV, so beside a steep edge they take in its tail.", "The rest of the states lies in shells that aren't named, such as most elements' outer s, or in no orbital, as between the atoms. Most metals' empty p shells aren't projected on, so their neighbours' counts and shares take in part of that weight.", "These states are calculated without spin–orbit coupling, which would split Hf 5d and Sn 5p."], "values": {"filled_shells": {"Hf 5d": {"electrons_per_atom": 3.0, "centre_eV": -2.06, "lower_mark_eV": -6.0, "upper_mark_eV": -0.7}, "Nb 4d": {"electrons_per_atom": 4.3, "centre_eV": -2.36, "lower_mark_eV": -5.4, "upper_mark_eV": -0.8}, "Sn 5s": {"electrons_per_atom": 1.3, "centre_eV": -7.97, "lower_mark_eV": -9.7, "upper_mark_eV": -4.2}, "Sn 5p": {"electrons_per_atom": 2.7, "centre_eV": -3.12, "lower_mark_eV": -6.1, "upper_mark_eV": -1.2}}, "states_at_the_fermi_level_per_eV_per_atom": 0.4, "mean_states_per_eV_per_atom_in_ranges_from_the_fermi_level": {"−1.5 to 0 eV": 0.6, "−0.3 to 0 eV": 0.25, "0 to 0.3 eV": 0.53, "0 to 1.5 eV": 0.68}, "shares_at_the_fermi_level_percent": {"Nb 4d": 76, "Sn 5p": 9, "Hf 5d": 9, "Sn 5s": 1, "the rest": 5}, "states_at_the_fermi_level_per_eV_per_atom_of_its_element": {"Hf 5d": 0.47, "Nb 4d": 0.66, "Sn 5s": 0.01, "Sn 5p": 0.079}}, "structure": {"cell": {"a": 5.73, "c": 9.575}, "sites": [["Hf", "1a", 0, 0, 0], ["Nb", "6i", 0.5, 0, 0.2477], ["Sn", "2c", "1/3", "2/3", 0], ["Sn", "2d", "1/3", "2/3", 0.5], ["Sn", "2e", 0, 0, 0.319]], "relaxed_in": "r²SCAN", "starting_structure": "a guess, made by putting other elements into another crystal's structure, and relaxing or resizing it with learned potentials"}, "ground_state": {"method": "r²SCAN", "program": "our DFT code", "energy_above_hull_meV_per_atom": 0, "magnetic_order": "none"}, "notes_on_the_results": {"notes": ["Within 1.5 eV of the Fermi level the density of states, per eV and atom and averaged over about 0.1 eV, is highest (1.17) at −1.40 eV. Within 1.5 eV of the Fermi level it is lowest (0.19) at −0.30 eV."]}, "run_times": {"this_property": ["Our DFT code, r²SCAN single point with density of states (13 atoms, 196 k-points, 1,183-point k-mesh for the density of states): 22 s on 16 vCPUs (AMD EPYC)."]}}